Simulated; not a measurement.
{"material": "Fm-3m GeTe(110) on Fd-3m La₂Hf₂O₇(110)", "family": "junctions of semiconductors and insulators", "design": {"substrate": "La2Hf2O7", "film": "GeTe Fm-3m", "fit": 1}, "method": "One abrupt interface between two stoichiometric slabs in vacuum, at 0 K, with the film strained to the substrate. Indices are on the axes of each space group's standard setting. Each crystal was relaxed beforehand in r²SCAN+rVV10 in VASP. The learned potential PET-MAD ranked its faces and endings, and with D3 chose the arrangement, and but for magnetic metals and some other magnets set the film's thinning and inner displacements and each slab's far face, which DFT holds as they are. r²SCAN+rVV10 in our DFT code (PAW, 480 eV, dipole correction) relaxed up to 6 Å on each side of the interface, and the same atoms of each slab alone, for up to three pairs of endings. The values are those of the pair with the highest work of separation less the cost of its two cuts, which is the potential's less what the bare slabs gain in DFT. Band edges are those of the unstrained bulk crystals in HSE06, plus any spin–orbit shift from r²SCAN in VASP, lined up by the atoms' potentials in each slab's middle, and followed to the interface along any field there.", "check_against_measurements": {"summary": "The valence offsets were compared with published measurements on 103 pairs, whatever face was measured, and the conduction offsets on 40, many of them derived from measured gaps. They were 0.91 and 0.93 eV off (root mean square). Half of the valence offsets were within 0.38 eV, but 19 missed by over 1 eV, and the worst by 3.9 eV. Sorted afterwards, those with a face that is said to be made neutral by a partly filled plane, or with a warning of a field, did no better than predicting no change, and those with a gap of over 6 eV were about 1.2 eV off. The work and the dipole are unchecked. About a fifth of the library was added after this comparison: most of its magnets, ordered alloys and semimetals, every crystal of over 24 atoms, and those with Pr, Nd or a noble gas.", "properties": {"valence offset": {"bar": "missed, with a mean error in a change of 0.92 eV, against a bar of 0.35 and 1.76 for predicting no change", "least_change_taken_as_resolved": "0.95 eV"}, "conduction offset": {"bar": "missed, with a mean error in a change of 0.70 eV, against a bar of 0.35 and 1.42 for predicting no change", "least_change_taken_as_resolved": "0.95 eV"}}}, "known_limit": "Our DFT code often warns that a k-mesh, which is shifted off Γ, lacks the crystal's symmetry. For 107 bulk crystals with that warning, the HSE06 gaps were within 0.1 eV of VASP's. Its effect on the slabs is untested.", "warnings": ["Spin–orbit coupling may close or invert GeTe's gap, which these edges don't allow for, so they may be out by a few tenths of an eV.", "Nothing tests how far the two crystals would react in time, or whether this interface could be grown. Other faces, endings or oxygen contents can give very different values."], "caution": "Some of these results are doubtful; see the notes after them.", "substrate": {"formula": "La2Hf2O7", "space_group": "Fd-3m", "lattice_lengths_A": [10.736, 10.736, 10.736], "face": "(110)", "cells_in_the_ending": 1, "outer_planes_before_relaxing": "O₂, LaHf at 0.3 Å, O₂ at 0.7 Å, La₂Hf₂O₆ at 2.2 Å (the cut goes through a plane of O₄, and leaves it partly filled, with O₂)", "on_the_relaxed_bare_face": "each element's outermost atom lies at a depth of 0.0 Å for O, 0.2 Å for La and 0.3 Å for Hf", "hse06_gap_eV": 5.9, "r2scan_rvv10_gap_without_spin_orbit_coupling_eV": 4.76, "spin_orbit_coupling_included": true, "bare_ionisation_energy_eV": 6.66, "bare_electron_affinity_eV": 0.76}, "film": {"formula": "GeTe", "space_group": "Fm-3m", "lattice_lengths_A": [5.945, 5.945, 5.945], "face": "(110)", "cells_in_the_ending": 1, "outer_planes_before_relaxing": "GeTe, GeTe at 2.1 Å", "on_the_relaxed_bare_face": "each element's outermost atom lies at a depth of 0.0 Å for Te and 0.2 Å for Ge", "note": "The lattice lengths are the unstrained crystal's, and the bare levels the strained film's.", "hse06_gap_eV": 0.28, "r2scan_rvv10_gap_without_spin_orbit_coupling_eV": 0.12, "spin_orbit_coupling_included": true, "bare_ionisation_energy_eV": 4.62, "bare_electron_affinity_eV": 4.34}, "fit": "3 cells of GeTe(110) on 1 of La₂Hf₂O₇(110), with [1-1-2] along [1-10], in 81.5 Å² and 176 atoms; the film is strained by +4.3% and +4.3% in the plane and −2.1% along its normal", "values": {"valence_offset_eV": 3.23, "conduction_offset_eV": -2.4, "work_of_separation_J_per_m2": 0.53, "shortest_distance_across_A": 1.83, "interface_dipole_eV": 1.18, "alignment": "straddling (type I), with the lower conduction edge in GeTe and the higher valence edge in GeTe"}, "standard_errors": {}, "definitions": {"valence_offset_eV": "The film's valence edge less the substrate's.", "conduction_offset_eV": "The film's conduction edge less the substrate's.", "work_of_separation_J_per_m2": "The energy to part the interface into two relaxed slabs, with the film still strained.", "shortest_distance_across_A": "The shortest distance between an atom of the substrate and one of the film.", "interface_dipole_eV": "How far joining raises the film's levels against the substrate's, from where a common vacuum level puts them."}, "search": ["the learned potential PET-MAD, with D3's dispersion, relaxed 32 placings, and has a work of separation of 0.53 J/m² for this one", "La₂Hf₂O₇ ends, before relaxing and in one cell of its face, in O₂, LaHf at 0.3 Å, O₂ at 0.7 Å, La₂Hf₂O₆ at 2.2 Å (the cut goes through a plane of O₄, and leaves it partly filled, with O₂)", "GeTe ends, before relaxing and in one cell of its face, in GeTe, GeTe at 2.1 Å"], "other_endings": [], "bonding": "shortest distance across 1.83 Å (Ge–O, the film's atom first); contacts within 1.17 times their covalent radii and 0.7 Å of both atoms' shortest: Ge–O 1.2 per nm² at 1.83 Å, Te–Hf 1.2 per nm² at 3.01 Å, Ge–La 1.2 per nm² at 3.36 Å", "structure": {"cell_A": [[7.592, 0.0, 0.0], [0.0, 10.736, 0.0], [0.0, 0.0, 56.0]], "symbols": "O O La Hf O O La La Hf Hf O O O O O O O O O O La La Hf Hf O O O O La La Hf Hf O O O O O O O O O O La La Hf Hf O O O O La La Hf Hf O O O O O O O O O O La La Hf Hf O O O O La La Hf Hf O O O O O O O O O O La La Hf Hf O O O O La La Hf Hf O O O O O O O O La Hf O O Ge Te Ge Te Ge Te Ge Te Ge Te Ge Te Ge Te Ge Te Ge Te Ge Te Ge Te Ge Te Ge Te Ge Te Ge Te Ge Te Ge Te Ge Te Ge Te Ge Te Ge Te Ge Te Ge Te Ge Te Ge Te Ge Te Ge Te Ge Te Ge Te Ge Te Ge Te Ge Te Ge Te", "substrate_atoms": 110, "positions_from_the_learned_potential_A": [[5.9, 8.11, 6.94], [1.69, 8.11, 6.93], [3.79, 9.57, 7.14], [7.59, 9.23, 7.28], [1.48, 0.01, 7.49], [6.12, 0.01, 7.49], [1.92, 6.7, 8.91], [5.67, 6.7, 8.9], [1.8, 1.2, 9.1], [5.79, 1.2, 9.1], [3.79, 8.3, 8.96], [0.0, 5.51, 9.04], [0.0, 2.12, 9.03], [3.8, 0.72, 8.77], [0.0, 8.55, 9.09], [3.8, 5.18, 9.01], [1.58, 10.7, 10.6], [2.26, 2.7, 10.46], [5.34, 2.7, 10.46], [6.01, 10.7, 10.6], [7.59, 4.04, 10.76], [3.8, 9.26, 11.0], [7.59, 9.32, 10.99], [3.79, 4.1, 10.79], [6.01, 8.07, 11.27], [5.35, 5.36, 11.28], [2.24, 5.36, 11.28], [1.58, 8.07, 11.27], [5.69, 1.34, 12.81], [1.9, 1.34, 12.81], [5.69, 6.71, 12.81], [1.9, 6.71, 12.81], [7.59, 2.68, 12.81], [3.8, 10.74, 12.81], [3.8, 7.57, 12.81], [0.0, 5.85, 12.81], [3.8, 3.16, 12.81], [0.0, 10.26, 12.81], [5.35, 5.37, 14.36], [6.03, 8.05, 14.36], [1.56, 8.05, 14.36], [2.24, 5.37, 14.36], [3.8, 9.39, 14.7], [0.0, 4.03, 14.7], [3.8, 4.03, 14.7], [0.0, 9.39, 14.7], [2.24, 2.68, 15.04], [1.56, 10.74, 15.04], [6.03, 10.74, 15.04], [5.35, 2.68, 15.04], [1.9, 6.71, 16.6], [5.69, 6.71, 16.6], [1.9, 1.34, 16.6], [5.69, 1.34, 16.6], [3.8, 8.05, 16.6], [0.0, 5.37, 16.6], [0.0, 2.2, 16.6], [3.8, 0.48, 16.6], [0.0, 8.53, 16.6], [3.8, 4.89, 16.6], [1.56, 0.0, 18.16], [2.24, 2.68, 18.16], [5.35, 2.68, 18.16], [6.03, 0.0, 18.16], [0.0, 4.03, 18.5], [3.8, 9.39, 18.5], [0.0, 9.39, 18.5], [3.8, 4.03, 18.5], [6.03, 8.05, 18.84], [5.35, 5.37, 18.84], [2.24, 5.37, 18.84], [1.56, 8.05, 18.84], [5.67, 1.42, 20.35], [1.93, 1.42, 20.4], [5.71, 6.67, 20.39], [1.89, 6.67, 20.38], [7.59, 2.71, 20.43], [3.79, 0.01, 20.4], [3.79, 7.56, 20.39], [0.0, 5.86, 20.36], [3.79, 3.18, 20.43], [0.01, 10.27, 20.4], [5.35, 5.35, 21.92], [6.02, 8.06, 21.94], [1.56, 8.05, 21.91], [2.21, 5.36, 21.94], [3.79, 9.23, 22.18], [7.59, 4.04, 22.47], [3.78, 4.11, 22.43], [0.0, 9.33, 22.22], [2.26, 2.7, 22.74], [1.61, 10.71, 22.62], [5.97, 10.71, 22.58], [5.37, 2.75, 22.69], [1.91, 6.69, 24.24], [5.63, 6.7, 24.34], [1.82, 1.2, 24.14], [5.79, 1.27, 24.03], [3.71, 8.32, 24.27], [7.57, 5.5, 24.19], [0.02, 2.13, 24.2], [3.83, 0.92, 24.53], [0.07, 8.53, 24.12], [3.77, 5.18, 24.18], [1.57, 10.57, 25.62], [6.13, 0.03, 25.59], [4.0, 9.73, 26.1], [7.53, 9.3, 25.94], [5.82, 8.2, 26.13], [1.36, 7.8, 26.53], [6.8, 4.76, 48.86], [2.05, 2.76, 49.07], [3.1, 4.71, 47.25], [0.75, 6.36, 47.08], [6.77, 4.79, 44.74], [2.02, 2.78, 44.83], [3.21, 4.62, 42.81], [0.68, 6.41, 42.81], [7.0, 4.62, 40.75], [1.94, 2.84, 40.75], [3.21, 4.62, 38.7], [0.68, 6.41, 38.7], [7.0, 4.62, 36.64], [1.94, 2.84, 36.64], [3.21, 4.62, 34.58], [0.68, 6.41, 34.58], [7.22, 4.45, 32.68], [1.88, 2.92, 32.62], [3.18, 4.5, 30.03], [0.39, 6.17, 30.1], [7.08, 4.33, 28.29], [1.85, 2.79, 28.21], [1.74, 8.34, 48.86], [4.58, 6.34, 49.07], [5.63, 8.29, 47.25], [3.28, 9.94, 47.08], [1.71, 8.37, 44.74], [4.55, 6.35, 44.83], [5.74, 8.2, 42.81], [3.21, 9.99, 42.81], [1.94, 8.2, 40.75], [4.47, 6.41, 40.75], [5.74, 8.2, 38.7], [3.21, 9.99, 38.7], [1.94, 8.2, 36.64], [4.47, 6.41, 36.64], [5.74, 8.2, 34.58], [3.21, 9.99, 34.58], [2.15, 8.06, 32.68], [4.35, 6.45, 32.56], [5.61, 7.81, 30.14], [3.33, 10.19, 30.36], [1.87, 7.87, 28.29], [4.22, 6.3, 28.15], [4.27, 1.19, 48.86], [7.11, 9.92, 49.07], [0.57, 1.13, 47.25], [5.81, 2.78, 47.08], [4.24, 1.21, 44.74], [7.09, 9.93, 44.83], [0.68, 1.05, 42.81], [5.74, 2.84, 42.81], [4.47, 1.05, 40.75], [7.0, 9.99, 40.75], [0.68, 1.05, 38.7], [5.74, 2.84, 38.7], [4.47, 1.05, 36.64], [7.0, 9.99, 36.64], [0.68, 1.05, 34.58], [5.74, 2.84, 34.58], [4.65, 0.77, 32.59], [6.91, 10.01, 32.6], [1.03, 1.11, 30.3], [5.68, 2.93, 30.26], [4.85, 0.93, 28.65], [7.03, 10.01, 28.8]], "relaxed_positions_A": [[5.9, 8.11, 6.94], [1.69, 8.11, 6.93], [3.79, 9.57, 7.14], [7.59, 9.23, 7.28], [1.48, 0.01, 7.49], [6.12, 0.01, 7.49], [1.92, 6.7, 8.91], [5.67, 6.7, 8.9], [1.8, 1.2, 9.1], [5.79, 1.2, 9.1], [3.79, 8.3, 8.96], [0.0, 5.51, 9.04], [0.0, 2.12, 9.03], [3.8, 0.72, 8.77], [0.0, 8.55, 9.09], [3.8, 5.18, 9.01], [1.58, 10.7, 10.6], [2.26, 2.7, 10.46], [5.34, 2.7, 10.46], [6.01, 10.7, 10.6], [7.59, 4.04, 10.76], [3.8, 9.26, 11.0], [7.59, 9.32, 10.99], [3.79, 4.1, 10.79], [6.01, 8.07, 11.27], [5.35, 5.36, 11.28], [2.24, 5.36, 11.28], [1.58, 8.07, 11.27], [5.69, 1.34, 12.81], [1.9, 1.34, 12.81], [5.69, 6.71, 12.81], [1.9, 6.71, 12.81], [7.59, 2.68, 12.81], [3.8, 10.74, 12.81], [3.8, 7.57, 12.81], [0.0, 5.85, 12.81], [3.8, 3.16, 12.81], [0.0, 10.26, 12.81], [5.35, 5.37, 14.36], [6.03, 8.05, 14.36], [1.56, 8.05, 14.36], [2.24, 5.37, 14.36], [3.8, 9.39, 14.7], [0.0, 4.03, 14.7], [3.8, 4.03, 14.7], [0.0, 9.39, 14.7], [2.24, 2.68, 15.04], [1.56, 10.74, 15.04], [6.03, 10.74, 15.04], [5.35, 2.68, 15.04], [1.9, 6.71, 16.6], [5.69, 6.71, 16.6], [1.9, 1.34, 16.6], [5.69, 1.34, 16.6], [3.8, 8.05, 16.6], [0.0, 5.37, 16.6], [0.0, 2.2, 16.6], [3.8, 0.48, 16.6], [0.0, 8.53, 16.6], [3.8, 4.89, 16.6], [1.56, 0.0, 18.16], [2.24, 2.68, 18.16], [5.35, 2.68, 18.16], [6.03, 0.0, 18.16], [0.0, 4.03, 18.5], [3.8, 9.39, 18.5], [0.0, 9.39, 18.5], [3.8, 4.03, 18.5], [6.03, 8.05, 18.84], [5.35, 5.37, 18.84], [2.24, 5.37, 18.84], [1.56, 8.05, 18.84], [5.67, 1.41, 20.37], [1.93, 1.42, 20.41], [5.7, 6.67, 20.39], [1.88, 6.67, 20.38], [7.59, 2.72, 20.44], [3.8, 0.01, 20.4], [3.79, 7.57, 20.4], [-0.0, 5.87, 20.36], [3.79, 3.19, 20.42], [0.0, 10.27, 20.4], [5.35, 5.35, 21.92], [6.02, 8.05, 21.95], [1.56, 8.05, 21.92], [2.2, 5.35, 21.94], [3.78, 9.24, 22.19], [7.59, 4.04, 22.48], [3.78, 4.11, 22.44], [0.01, 9.32, 22.22], [2.26, 2.69, 22.73], [1.61, 10.7, 22.62], [5.99, 10.71, 22.6], [5.36, 2.73, 22.69], [1.9, 6.68, 24.26], [5.64, 6.74, 24.29], [1.82, 1.2, 24.13], [5.79, 1.27, 24.04], [3.69, 8.32, 24.28], [7.56, 5.51, 24.19], [0.02, 2.13, 24.2], [3.82, 0.88, 24.49], [0.07, 8.54, 24.13], [3.78, 5.18, 24.18], [1.55, 10.58, 25.62], [6.13, 0.05, 25.62], [3.98, 9.73, 26.1], [7.51, 9.32, 25.95], [5.81, 8.21, 26.13], [1.38, 7.83, 26.54], [6.73, 4.83, 48.83], [1.98, 2.83, 49.03], [3.03, 4.78, 47.21], [0.68, 6.43, 47.04], [6.7, 4.86, 44.7], [1.96, 2.84, 44.79], [3.14, 4.69, 42.78], [0.61, 6.48, 42.78], [6.94, 4.69, 40.72], [1.87, 2.9, 40.72], [3.14, 4.69, 38.66], [0.61, 6.48, 38.66], [6.94, 4.69, 36.61], [1.87, 2.9, 36.61], [3.14, 4.69, 34.55], [0.61, 6.48, 34.55], [7.19, 4.46, 32.65], [1.86, 2.94, 32.59], [3.21, 4.46, 30.06], [0.4, 6.15, 30.12], [7.11, 4.23, 28.38], [1.88, 2.79, 28.23], [1.67, 8.41, 48.83], [4.51, 6.41, 49.03], [5.56, 8.35, 47.21], [3.21, 10.01, 47.04], [1.64, 8.44, 44.7], [4.49, 6.42, 44.79], [5.67, 8.27, 42.78], [3.14, 10.06, 42.78], [1.87, 8.27, 40.72], [4.4, 6.48, 40.72], [5.67, 8.27, 38.66], [3.14, 10.06, 38.66], [1.87, 8.27, 36.61], [4.4, 6.48, 36.61], [5.67, 8.27, 34.55], [3.14, 10.06, 34.55], [2.12, 8.1, 32.67], [4.34, 6.49, 32.53], [5.6, 7.73, 30.11], [3.35, 10.21, 30.37], [1.9, 7.84, 28.3], [4.24, 6.23, 28.14], [4.2, 1.25, 48.83], [7.04, 9.98, 49.03], [0.5, 1.2, 47.21], [5.74, 2.85, 47.04], [4.17, 1.28, 44.7], [7.02, 10.0, 44.79], [0.61, 1.11, 42.78], [5.67, 2.9, 42.78], [4.4, 1.11, 40.72], [6.94, 10.06, 40.72], [0.61, 1.11, 38.66], [5.67, 2.9, 38.66], [4.4, 1.11, 36.61], [6.94, 10.06, 36.61], [0.61, 1.11, 34.55], [5.67, 2.9, 34.55], [4.66, 0.83, 32.58], [6.92, 10.07, 32.61], [1.05, 1.1, 30.32], [5.7, 2.89, 30.39], [4.92, 0.92, 28.68], [7.07, 9.99, 28.85]], "largest_force_eV_per_A": 0.078}, "notes_on_the_results": {"warnings": ["La₂Hf₂O₇'s bare levels, and so the dipole, are those of its partly filled plane, and may be far from a real surface's. So may the line-up, where the crystals hardly bond."]}, "run_times": ["structure search with the learned potential PET-MAD and D3 (176 atoms): 933 s on 16 vCPUs (AMD EPYC).", "r²SCAN+rVV10 potentials and edges of a bulk crystal in our DFT code, 2 runs (2 to 22 atoms): 3 to 9 s each on 16 vCPUs (AMD EPYC).", "HSE06 band edges of a bulk crystal in our DFT code (22 atoms): 20 s on 60 vCPUs (AMD EPYC).", "HSE06 band edges of a bulk crystal in our DFT code (2 atoms): 5 s on 16 vCPUs (AMD EPYC).", "r²SCAN+rVV10 relaxation of a slab in our DFT code, 3 runs (66 to 176 atoms): 77 to 495 s each on 16 vCPUs (AMD EPYC).", "r²SCAN+rVV10 single point of a slab in our DFT code, 3 runs (66 to 176 atoms): 57 to 434 s each on 16 vCPUs (AMD EPYC)."]}